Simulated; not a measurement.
{"material": "Fm-3m CoSi₂(110) on Immm K₂PtS₂(011)", "family": "metals on semiconductors and insulators", "design": {"substrate": "K2PtS2", "film": "CoSi2", "fit": 1}, "method": "One abrupt interface between two stoichiometric slabs in vacuum, at 0 K, with the film strained to the substrate. Indices are on the axes of each space group's standard setting. Each crystal was relaxed beforehand in r²SCAN+rVV10 in VASP. The learned potential PET-MAD ranked its faces and endings, and with D3 chose the arrangement, and but for magnetic metals and some other magnets set the film's thinning and inner displacements and each slab's far face, which DFT holds as they are. r²SCAN+rVV10 in our DFT code (PAW, 480 eV, dipole correction) relaxed up to 6 Å on each side of the interface, and the same atoms of each slab alone, for up to three pairs of endings. The values are those of the pair with the highest work of separation less the cost of its two cuts, which is the potential's less what the bare slabs gain in DFT. Band edges are those of the unstrained bulk crystals in HSE06, plus any spin–orbit shift from r²SCAN in VASP, lined up by the atoms' potentials in each slab's middle, and followed to the interface along any field there.", "check_against_measurements": {"summary": "The barriers were compared with published measurements on 249 pairs, whatever face was measured and with a pair's two barriers related by its measured gap, and were 0.45 eV off for electrons and 0.53 for holes (root mean square), with the largest misses on wide gaps. Their differences between two substrates under one metal beat predicting none, though for electrons only narrowly without the gaps of over 5 eV, but those between two metals on one substrate didn't: they were 0.44 eV off against 0.38, though 70% of those measured at 0.2 eV or more had the right sign. The works were compared with those of 62 pairs, mostly from liquid drops on ceramics or glass and then raised by 28% (the median by which the solid metals' calculated surface energies exceed their liquids' measured surface tensions), and were 0.76 J/m² too high on average, most of all on nitrides, SiC and diamond, and their differences were worse than predicting none (1.04 against 0.54 J/m²). The dipole is unchecked. Where two metals' barriers were calculated to differ by 0.65 eV or more, the measured difference was typically a third of that, so a ranking of metals is the calculation's, and may not hold in real contacts. The 25 electron barriers that were calculated at 0.6 eV or less, with 1.5 eV or more for holes, were 0.5 eV too low on average. About a fifth of the library was added after this comparison: most of its magnets, ordered alloys and semimetals, every crystal of over 24 atoms, and those with Pr, Nd or a noble gas. Eleven electron barriers with those metals, seven of them Cr's, were then 0.77 eV off, or 0.43 without Cr on BN, which was 2.2 eV too low. Three more were stopped unfinished.", "properties": {"electron barrier": {"bar": "missed, with an error in a change of substrate of 0.63 eV, against a bar of 0.40 and 1.31 for predicting no change", "least_change_taken_as_resolved": "0.65 eV"}, "hole barrier": {"bar": "missed, with an error in a change of substrate of 0.80 eV, against a bar of 0.40 and 1.71 for predicting no change", "least_change_taken_as_resolved": "0.8 eV"}}, "failed": {"a barrier's change between two metals on one substrate": "an error of 0.44 eV, against a bar of 0.40 and 0.38 for predicting no change", "work of separation": "an error in a change of 1.04 J/m², against a bar of 0.45 and 0.54 for predicting no change"}}, "known_limit": "Against measurements of liquid metals on crystals with a gap, this method's works of separation did worse than predicting no change. They are those of ideal, clean faces, and can be many times the measured ones, above all on diamond, SiC and nitrides. Our DFT code often warns that a k-mesh, which is shifted off Γ, lacks the crystal's symmetry. For 107 bulk crystals with that warning, the HSE06 gaps were within 0.1 eV of VASP's. Its effect on the slabs is untested.", "warnings": ["Nothing tests how far the two crystals would react in time, or whether this interface could be grown. Other faces, endings or oxygen contents can give very different values."], "substrate": {"formula": "K2PtS2", "space_group": "Immm", "lattice_lengths_A": [3.61, 7.057, 9.307], "face": "(011)", "cells_in_the_ending": 1, "outer_planes_before_relaxing": "K, S at 0.5 Å, Pt at 1.7 Å, S at 3.0 Å", "on_the_relaxed_bare_face": "each element's outermost atom lies at a depth of 0.0 Å for K, 0.3 Å for S and 1.6 Å for Pt", "hse06_gap_eV": 2.4, "r2scan_rvv10_gap_without_spin_orbit_coupling_eV": 1.49, "spin_orbit_coupling_included": true, "bare_ionisation_energy_eV": 3.67, "bare_electron_affinity_eV": 1.27}, "film": {"formula": "CoSi2", "space_group": "Fm-3m", "lattice_lengths_A": [5.308, 5.308, 5.308], "face": "(110)", "cells_in_the_ending": 1, "outer_planes_before_relaxing": "CoSi₂, CoSi₂ at 1.9 Å", "on_the_relaxed_bare_face": "each element's outermost atom lies at a depth of 0.0 Å for Co and 0.1 Å for Si", "note": "The lattice lengths are the unstrained crystal's, and the bare levels the strained film's.", "bare_work_function_eV": 5.0}, "fit": "6 cells of CoSi₂(110) on 6 of K₂PtS₂(011), with [001] along [100], in 126.5 Å² and 246 atoms; the film is strained by +3.7% and +2.0% in the plane and −2.6% along its normal", "values": {"electron_barrier_eV": 0.74, "hole_barrier_eV": 1.67, "work_of_separation_J_per_m2": 0.54, "shortest_distance_across_A": 2.46, "interface_dipole_eV": 3.0}, "standard_errors": {}, "definitions": {"electron_barrier_eV": "The substrate's conduction edge less the Fermi level.", "hole_barrier_eV": "The Fermi level less the substrate's valence edge.", "work_of_separation_J_per_m2": "The energy to part the interface into two relaxed slabs, with the film still strained.", "shortest_distance_across_A": "The shortest distance between an atom of the substrate and one of the film.", "interface_dipole_eV": "How far joining raises the film's levels against the substrate's, from where a common vacuum level puts them."}, "search": ["the learned potential PET-MAD, with D3's dispersion, relaxed 32 placings, and has a work of separation of 0.64 J/m² for this one", "K₂PtS₂ ends, before relaxing and in one cell of its face, in K, S at 0.5 Å, Pt at 1.7 Å, S at 3.0 Å", "CoSi₂ ends, before relaxing and in one cell of its face, in CoSi₂, CoSi₂ at 1.9 Å"], "other_endings": [], "bonding": "shortest distance across 2.46 Å (Co–S, the film's atom first); contacts within 1.17 times their covalent radii and 0.7 Å of both atoms' shortest: Co–S 2.4 per nm² at 2.46–2.66 Å, Si–S 0.8 per nm² at 2.53 Å, Co–K 4.0 per nm² at 3.00–3.55 Å, Si–K 7.9 per nm² at 3.01–3.63 Å", "structure": {"cell_A": [[-10.83, 0.0, 0.0], [0.0, -11.68, 0.0], [0.0, 0.0, 48.0]], "symbols": "K S Pt S K K S Pt S K K S Pt S K K S Pt S K K S Pt S K K S Pt S K K S Pt S K K S Pt S K K S Pt S K K S Pt S K K S Pt S K K S Pt S K K S Pt S K K S Pt S K K S Pt S K K S Pt S K K S Pt S K K S Pt S K K S Pt S K K S Pt S K K S Pt S K K S Pt S K K S Pt S K K S Pt S K Co Si Si Co Si Si Co Si Si Co Si Si Co Si Si Co Si Si Co Si Si Co Si Si Co Si Si Co Si Si Co Si Si Co Si Si Co Si Si Co Si Si Co Si Si Co Si Si Co Si Si Co Si Si Co Si Si Co Si Si Co Si Si Co Si Si Co Si Si Co Si Si Co Si Si Co Si Si Co Si Si Co Si Si Co Si Si Co Si Si Co Si Si Co Si Si Co Si Si Co Si Si Co Si Si Co Si Si Co Si Si Co Si Si Co Si Si Co Si Si Co Si Si Co Si Si", "substrate_atoms": 120, "positions_from_the_learned_potential_A": [[-9.03, -4.55, 7.37], [-7.22, -1.98, 7.74], [-9.03, -1.1, 8.98], [-7.22, -0.17, 10.21], [-7.22, -3.36, 10.74], [-9.03, -0.41, 12.86], [-9.03, -3.62, 13.36], [-7.22, -2.69, 14.59], [-9.03, -1.76, 15.81], [-9.03, -4.97, 16.32], [-7.22, -1.98, 18.48], [-7.22, -5.19, 18.99], [-9.03, -4.26, 20.21], [-7.22, -3.34, 21.44], [-9.03, -0.7, 21.94], [-9.01, -3.67, 23.93], [-7.26, -0.95, 24.58], [-7.28, -6.09, 26.16], [-9.14, -5.51, 27.53], [-7.28, -2.86, 27.0], [-5.42, -4.55, 7.37], [-3.61, -1.98, 7.74], [-5.42, -1.1, 8.98], [-3.61, -0.17, 10.21], [-3.61, -3.36, 10.74], [-5.42, -0.41, 12.86], [-5.42, -3.62, 13.36], [-3.61, -2.69, 14.59], [-5.42, -1.76, 15.81], [-5.42, -4.97, 16.32], [-3.61, -1.98, 18.48], [-3.61, -5.19, 18.99], [-5.42, -4.26, 20.21], [-3.61, -3.34, 21.44], [-5.42, -0.7, 21.94], [-5.38, -3.57, 23.96], [-3.58, -0.95, 24.48], [-3.64, -5.87, 26.1], [-5.45, -5.34, 27.59], [-3.56, -2.62, 27.2], [-7.22, -10.39, 7.37], [-5.42, -7.82, 7.74], [-7.23, -6.94, 8.98], [-5.42, -6.01, 10.21], [-5.42, -9.2, 10.74], [-7.22, -6.25, 12.86], [-7.22, -9.46, 13.36], [-5.42, -8.53, 14.59], [-7.22, -7.6, 15.81], [-7.22, -10.81, 16.32], [-5.42, -7.82, 18.48], [-5.42, -11.03, 18.99], [-7.22, -10.1, 20.21], [-5.42, -9.18, 21.44], [-7.22, -6.54, 21.94], [-7.23, -9.51, 24.0], [-5.45, -6.6, 24.71], [-5.39, -0.22, 25.85], [-7.09, -11.39, 27.43], [-5.45, -8.61, 27.09], [-1.81, -4.55, 7.37], [-0.0, -1.98, 7.74], [-1.81, -1.1, 8.98], [-0.0, -0.17, 10.21], [-0.0, -3.36, 10.74], [-1.81, -0.41, 12.86], [-1.81, -3.62, 13.36], [-0.0, -2.69, 14.59], [-1.81, -1.76, 15.81], [-1.81, -4.97, 16.32], [-0.0, -1.98, 18.48], [0.0, -5.19, 18.99], [-1.81, -4.26, 20.21], [0.0, -3.34, 21.44], [-1.81, -0.7, 21.94], [-1.81, -3.6, 23.95], [-10.73, -0.92, 24.58], [-0.04, -6.08, 26.08], [-1.8, -5.36, 27.53], [-0.01, -2.81, 26.99], [-3.61, -10.39, 7.37], [-1.81, -7.82, 7.74], [-3.62, -6.94, 8.98], [-1.81, -6.01, 10.21], [-1.81, -9.2, 10.74], [-3.61, -6.25, 12.86], [-3.61, -9.46, 13.36], [-1.81, -8.53, 14.59], [-3.61, -7.6, 15.81], [-3.61, -10.81, 16.32], [-1.81, -7.82, 18.48], [-1.81, -11.03, 18.99], [-3.61, -10.1, 20.21], [-1.81, -9.18, 21.44], [-3.61, -6.54, 21.94], [-3.61, -9.48, 24.01], [-1.89, -6.64, 24.66], [-1.77, -0.2, 25.85], [-3.59, -11.05, 27.07], [-1.81, -8.59, 27.12], [-0.0, -10.39, 7.37], [-9.03, -7.82, 7.74], [-0.01, -6.94, 8.98], [-9.03, -6.01, 10.21], [-9.03, -9.2, 10.74], [-0.0, -6.25, 12.86], [-0.0, -9.46, 13.36], [-9.03, -8.53, 14.59], [0.0, -7.6, 15.81], [0.0, -10.81, 16.32], [-9.03, -7.82, 18.48], [-9.03, -11.03, 18.99], [0.0, -10.1, 20.21], [-9.03, -9.18, 21.44], [0.0, -6.54, 21.94], [-10.83, -9.49, 24.02], [-9.05, -6.76, 24.73], [-8.99, -0.32, 26.08], [-0.04, -11.36, 27.41], [-8.97, -8.67, 27.36], [-0.7, -0.43, 40.63], [-1.92, -2.37, 40.59], [-4.9, -2.37, 40.59], [-3.4, -2.38, 38.88], [-4.71, -0.43, 38.87], [-2.1, -0.43, 38.87], [-0.69, -0.43, 37.05], [-2.0, -2.38, 37.03], [-4.8, -2.38, 37.03], [-3.4, -2.38, 35.23], [-4.7, -0.43, 35.23], [-2.1, -0.43, 35.23], [-0.75, -0.43, 33.41], [-2.06, -2.38, 33.37], [-4.74, -2.38, 33.37], [-3.42, -2.34, 31.43], [-4.8, -0.43, 31.51], [-2.02, -0.43, 31.52], [-0.52, -0.38, 29.65], [-1.77, -2.3, 29.88], [-5.07, -2.33, 29.89], [-6.11, -0.43, 40.63], [-7.33, -2.37, 40.59], [-10.31, -2.37, 40.59], [-8.82, -2.38, 38.88], [-10.12, -0.43, 38.87], [-7.51, -0.43, 38.87], [-6.11, -0.43, 37.05], [-7.41, -2.38, 37.03], [-10.22, -2.38, 37.03], [-8.82, -2.38, 35.23], [-10.12, -0.43, 35.23], [-7.51, -0.43, 35.23], [-6.05, -0.44, 33.41], [-7.29, -2.39, 33.48], [-10.34, -2.38, 33.48], [-8.82, -2.38, 31.81], [-10.14, -0.43, 31.63], [-7.5, -0.43, 31.64], [-6.33, -0.42, 29.66], [-7.56, -2.4, 29.95], [-10.08, -2.36, 29.93], [-0.7, -4.32, 40.63], [-1.92, -6.27, 40.59], [-4.9, -6.26, 40.59], [-3.4, -6.27, 38.88], [-4.71, -4.32, 38.87], [-2.1, -4.32, 38.87], [-0.69, -4.33, 37.05], [-2.0, -6.27, 37.03], [-4.8, -6.27, 37.03], [-3.4, -6.27, 35.23], [-4.7, -4.32, 35.23], [-2.1, -4.32, 35.23], [-0.77, -4.33, 33.39], [-2.07, -6.26, 33.35], [-4.73, -6.27, 33.35], [-3.39, -6.25, 31.35], [-4.73, -4.33, 31.5], [-2.09, -4.31, 31.51], [-0.62, -4.27, 29.81], [-1.79, -6.3, 29.75], [-4.99, -6.36, 29.77], [-6.11, -4.32, 40.63], [-7.33, -6.27, 40.59], [-10.31, -6.26, 40.59], [-8.82, -6.27, 38.88], [-10.12, -4.32, 38.87], [-7.51, -4.32, 38.87], [-6.11, -4.33, 37.05], [-7.41, -6.27, 37.03], [-10.22, -6.27, 37.03], [-8.82, -6.27, 35.23], [-10.12, -4.32, 35.23], [-7.51, -4.32, 35.23], [-6.04, -4.34, 33.39], [-7.37, -6.26, 33.44], [-10.27, -6.26, 33.44], [-8.83, -6.24, 31.63], [-10.12, -4.31, 31.62], [-7.48, -4.31, 31.62], [-6.18, -4.33, 29.73], [-7.4, -6.33, 29.95], [-10.17, -6.26, 29.81], [-0.7, -8.21, 40.63], [-1.92, -10.16, 40.59], [-4.9, -10.16, 40.59], [-3.4, -10.17, 38.88], [-4.71, -8.22, 38.87], [-2.1, -8.22, 38.87], [-0.69, -8.22, 37.05], [-2.0, -10.16, 37.03], [-4.8, -10.16, 37.03], [-3.4, -10.16, 35.23], [-4.7, -8.22, 35.23], [-2.1, -8.22, 35.23], [-0.76, -8.2, 33.41], [-2.06, -10.16, 33.39], [-4.74, -10.17, 33.4], [-3.4, -10.23, 31.49], [-4.67, -8.25, 31.57], [-2.12, -8.23, 31.56], [-0.58, -8.22, 29.93], [-1.81, -10.15, 29.91], [-4.99, -10.19, 29.88], [-6.11, -8.21, 40.63], [-7.33, -10.16, 40.59], [-10.31, -10.16, 40.59], [-8.82, -10.17, 38.88], [-10.12, -8.22, 38.87], [-7.51, -8.22, 38.87], [-6.11, -8.22, 37.05], [-7.41, -10.16, 37.03], [-10.22, -10.16, 37.03], [-8.82, -10.16, 35.23], [-10.12, -8.22, 35.23], [-7.51, -8.22, 35.23], [-6.05, -8.2, 33.41], [-7.28, -10.16, 33.5], [-10.36, -10.16, 33.5], [-8.82, -10.2, 31.86], [-10.08, -8.22, 31.7], [-7.56, -8.23, 31.72], [-6.21, -8.27, 29.95], [-7.55, -10.12, 29.94], [-10.09, -10.11, 29.97]], "relaxed_positions_A": [[-9.03, -4.55, 7.37], [-7.22, -1.98, 7.74], [-9.03, -1.1, 8.98], [-7.22, -0.17, 10.21], [-7.22, -3.36, 10.74], [-9.03, -0.41, 12.86], [-9.03, -3.62, 13.36], [-7.22, -2.69, 14.59], [-9.03, -1.76, 15.81], [-9.03, -4.97, 16.32], [-7.22, -1.98, 18.48], [-7.22, -5.19, 18.99], [-9.03, -4.26, 20.21], [-7.22, -3.34, 21.44], [-9.03, -0.7, 21.94], [-9.01, -3.68, 24.02], [-7.24, -0.96, 24.53], [-7.23, -6.02, 26.0], [-9.04, -5.39, 27.36], [-7.22, -2.79, 27.02], [-5.42, -4.55, 7.37], [-3.61, -1.98, 7.74], [-5.42, -1.1, 8.98], [-3.61, -0.17, 10.21], [-3.61, -3.36, 10.74], [-5.42, -0.41, 12.86], [-5.42, -3.62, 13.36], [-3.61, -2.69, 14.59], [-5.42, -1.76, 15.81], [-5.42, -4.97, 16.32], [-3.61, -1.98, 18.48], [-3.61, -5.19, 18.99], [-5.42, -4.26, 20.21], [-3.61, -3.34, 21.44], [-5.42, -0.7, 21.94], [-5.38, -3.59, 24.05], [-3.57, -0.94, 24.44], [-3.6, -5.9, 26.0], [-5.43, -5.27, 27.43], [-3.54, -2.59, 27.27], [-7.22, -10.39, 7.37], [-5.42, -7.82, 7.74], [-7.23, -6.94, 8.98], [-5.42, -6.01, 10.21], [-5.42, -9.2, 10.74], [-7.22, -6.25, 12.86], [-7.22, -9.46, 13.36], [-5.42, -8.53, 14.59], [-7.22, -7.6, 15.81], [-7.22, -10.81, 16.32], [-5.42, -7.82, 18.48], [-5.42, -11.03, 18.99], [-7.22, -10.1, 20.21], [-5.42, -9.18, 21.44], [-7.22, -6.54, 21.94], [-7.22, -9.52, 24.09], [-5.39, -6.67, 24.6], [-5.38, -0.21, 25.81], [-7.09, -11.33, 27.35], [-5.43, -8.56, 27.09], [-1.81, -4.55, 7.37], [-0.0, -1.98, 7.74], [-1.81, -1.1, 8.98], [-0.0, -0.17, 10.21], [-0.0, -3.36, 10.74], [-1.81, -0.41, 12.86], [-1.81, -3.62, 13.36], [0.0, -2.69, 14.59], [-1.81, -1.76, 15.81], [-1.81, -4.97, 16.32], [0.0, -1.98, 18.48], [0.0, -5.19, 18.99], [-1.81, -4.26, 20.21], [0.0, -3.34, 21.44], [-1.81, -0.7, 21.94], [-1.81, -3.61, 24.04], [-10.74, -0.96, 24.54], [0.0, -6.05, 26.0], [-1.78, -5.34, 27.44], [0.02, -2.78, 27.04], [-3.61, -10.39, 7.37], [-1.81, -7.82, 7.74], [-3.62, -6.94, 8.98], [-1.81, -6.01, 10.21], [-1.81, -9.2, 10.74], [-3.61, -6.25, 12.86], [-3.61, -9.46, 13.36], [-1.81, -8.53, 14.59], [-3.61, -7.6, 15.81], [-3.61, -10.81, 16.32], [-1.81, -7.82, 18.48], [-1.81, -11.03, 18.99], [-3.61, -10.1, 20.21], [-1.81, -9.18, 21.44], [-3.61, -6.54, 21.94], [-3.6, -9.48, 24.07], [-1.84, -6.71, 24.61], [-1.76, -0.2, 25.82], [-3.58, -11.1, 27.09], [-1.81, -8.56, 27.13], [-0.0, -10.39, 7.37], [-9.03, -7.82, 7.74], [-0.01, -6.94, 8.98], [-9.03, -6.01, 10.21], [-9.03, -9.2, 10.74], [0.0, -6.25, 12.86], [0.0, -9.46, 13.36], [-9.03, -8.53, 14.59], [0.0, -7.6, 15.81], [0.0, -10.81, 16.32], [-9.03, -7.82, 18.48], [-9.03, -11.03, 18.99], [0.0, -10.1, 20.21], [-9.03, -9.18, 21.44], [0.0, -6.54, 21.94], [-10.82, -9.51, 24.11], [-9.02, -6.79, 24.64], [-8.99, -0.3, 26.01], [-0.03, -11.31, 27.34], [-8.97, -8.57, 27.39], [-0.72, -0.4, 40.69], [-1.94, -2.34, 40.66], [-4.92, -2.34, 40.65], [-3.43, -2.35, 38.95], [-4.73, -0.4, 38.94], [-2.12, -0.4, 38.93], [-0.72, -0.41, 37.11], [-2.02, -2.35, 37.1], [-4.83, -2.35, 37.1], [-3.42, -2.35, 35.29], [-4.73, -0.4, 35.29], [-2.12, -0.4, 35.29], [-0.79, -0.4, 33.45], [-2.1, -2.35, 33.4], [-4.75, -2.36, 33.41], [-3.44, -2.32, 31.44], [-4.8, -0.38, 31.53], [-2.06, -0.39, 31.53], [-0.52, -0.36, 29.64], [-1.75, -2.28, 29.94], [-5.12, -2.28, 29.94], [-6.14, -0.4, 40.69], [-7.35, -2.34, 40.66], [-10.33, -2.34, 40.65], [-8.84, -2.35, 38.95], [-10.15, -0.4, 38.94], [-7.53, -0.4, 38.93], [-6.13, -0.41, 37.11], [-7.43, -2.35, 37.1], [-10.24, -2.35, 37.1], [-8.84, -2.35, 35.29], [-10.14, -0.4, 35.29], [-7.54, -0.4, 35.29], [-6.05, -0.4, 33.45], [-7.29, -2.35, 33.54], [-10.38, -2.35, 33.54], [-8.83, -2.34, 31.9], [-10.17, -0.4, 31.66], [-7.51, -0.4, 31.67], [-6.36, -0.38, 29.66], [-7.62, -2.37, 29.98], [-10.06, -2.34, 29.96], [-0.72, -4.29, 40.69], [-1.94, -6.24, 40.66], [-4.92, -6.24, 40.65], [-3.43, -6.25, 38.95], [-4.73, -4.3, 38.94], [-2.12, -4.3, 38.93], [-0.72, -4.3, 37.11], [-2.02, -6.24, 37.1], [-4.83, -6.24, 37.1], [-3.42, -6.24, 35.29], [-4.73, -4.3, 35.29], [-2.12, -4.3, 35.29], [-0.79, -4.3, 33.44], [-2.09, -6.23, 33.39], [-4.76, -6.24, 33.39], [-3.42, -6.23, 31.41], [-4.75, -4.3, 31.53], [-2.11, -4.29, 31.55], [-0.6, -4.26, 29.85], [-1.81, -6.28, 29.79], [-5.03, -6.32, 29.83], [-6.14, -4.29, 40.69], [-7.35, -6.24, 40.66], [-10.33, -6.24, 40.65], [-8.84, -6.25, 38.95], [-10.15, -4.3, 38.94], [-7.53, -4.3, 38.93], [-6.13, -4.3, 37.11], [-7.43, -6.24, 37.1], [-10.24, -6.24, 37.1], [-8.84, -6.24, 35.29], [-10.14, -4.3, 35.29], [-7.54, -4.3, 35.29], [-6.06, -4.31, 33.44], [-7.38, -6.23, 33.49], [-10.3, -6.23, 33.49], [-8.84, -6.21, 31.69], [-10.14, -4.28, 31.7], [-7.51, -4.29, 31.67], [-6.22, -4.3, 29.77], [-7.44, -6.28, 29.95], [-10.23, -6.26, 29.91], [-0.72, -8.19, 40.69], [-1.94, -10.13, 40.66], [-4.92, -10.13, 40.65], [-3.43, -10.14, 38.95], [-4.73, -8.19, 38.94], [-2.12, -8.19, 38.93], [-0.72, -8.19, 37.11], [-2.02, -10.14, 37.1], [-4.83, -10.14, 37.1], [-3.42, -10.14, 35.29], [-4.73, -8.19, 35.29], [-2.12, -8.19, 35.29], [-0.79, -8.17, 33.47], [-2.1, -10.13, 33.43], [-4.75, -10.13, 33.43], [-3.43, -10.17, 31.51], [-4.72, -8.21, 31.61], [-2.12, -8.2, 31.61], [-0.58, -8.21, 29.94], [-1.81, -10.13, 29.94], [-5.04, -10.15, 29.91], [-6.14, -8.19, 40.69], [-7.35, -10.13, 40.66], [-10.33, -10.13, 40.65], [-8.84, -10.14, 38.95], [-10.15, -8.19, 38.94], [-7.53, -8.19, 38.93], [-6.13, -8.19, 37.11], [-7.43, -10.14, 37.1], [-10.24, -10.14, 37.1], [-8.84, -10.14, 35.29], [-10.14, -8.19, 35.29], [-7.54, -8.19, 35.29], [-6.06, -8.17, 33.48], [-7.28, -10.13, 33.56], [-10.4, -10.13, 33.56], [-8.84, -10.17, 31.95], [-10.11, -8.19, 31.77], [-7.57, -8.2, 31.78], [-6.26, -8.23, 29.95], [-7.6, -10.08, 30.0], [-10.08, -10.09, 30.02]], "largest_force_eV_per_A": 0.021}, "run_times": ["structure search with the learned potential PET-MAD and D3 (246 atoms): 413 s on 16 vCPUs (Intel Xeon).", "r²SCAN+rVV10 potentials and edges of a bulk crystal in our DFT code (5 atoms): 10 s on 16 vCPUs (Intel Xeon).", "HSE06 band edges of a bulk crystal in our DFT code (5 atoms): 16 s on 16 vCPUs (Intel Xeon).", "r²SCAN+rVV10 relaxation of a slab in our DFT code, 3 runs (120 to 246 atoms): 329 to 1,878 s each on 16 vCPUs (Intel Xeon).", "r²SCAN+rVV10 single point of a slab in our DFT code (246 atoms): 1,131 s on 60 vCPUs (Intel Xeon).", "r²SCAN+rVV10 single point of a slab in our DFT code, 2 runs (120 to 126 atoms): 247 to 289 s each on 16 vCPUs (Intel Xeon)."]}